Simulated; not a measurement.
{"material": "amorphous Si₇₃Sc₂₇ oxide", "family": "silicate, aluminate and oxynitride glasses", "design": {"Al": 0, "Mg": 0, "Sr": 0, "La": 0, "Y": 0, "Sc": 27, "Ta": 0, "Ti": 0, "nitrogen": 0}, "nominal_atomic_percent": {"Si": 25.48, "Sc": 9.42, "O": 65.1}, "method": "One small cell of this glass, which a learned potential quenched from the melt. r²SCAN in the DFT code relaxed the atoms without spin, in a cell whose volume the potential had set, and HSE06 was run on the result. A gap lies between a cell's highest filled and lowest empty levels at Γ, so tail and defect states count. The formation energy is from the elements' crystals and O₂ and N₂ molecules, with no correction. The quench is many orders of magnitude faster than any real melt's, and the glass has no hydrogen or pores, so a deposited film may be denser or lighter. This composition may crystallise or unmix when it is really melted.", "check_against_measurements": "None of these values has been checked against measurements.", "atoms_in_the_cell": {"O": 54, "Sc": 8, "Si": 21}, "shows_crystalline_order": false, "formation_energy_ev_per_atom": -3.091, "r2scan_gap_ev": 4.32, "hse06_gap_ev": 5.678, "relaxation": {"converged": true, "steps": 10, "energy_change_ev": -0.135, "largest_force_left_ev_per_angstrom": 0.016}, "structure_from_the_learned_potential": {"cubic_cell_side_angstrom": 10.59, "positions_angstrom": {"O": [[10.202, 1.644, 3.429], [10.195, 8.87, 0.628], [7.52, 4.998, 7.726], [8.118, 10.498, 3.564], [6.423, 1.147, 1.941], [1.537, 1.394, 5.947], [6.535, 3.862, 1.796], [2.476, 3.281, 7.481], [2.684, 3.041, 10.082], [1.318, 9.033, 6.685], [8.067, 1.644, 9.058], [4.439, 9.477, 7.842], [5.961, 0.651, 5.524], [7.752, 4.696, 10.244], [5.74, 0.725, 9.107], [3.879, 10.011, 10.427], [6.088, 5.653, 5.528], [8.445, 4.602, 5.236], [7.764, 9.664, 9.926], [5.136, 3.844, 9.396], [1.727, 3.933, 5.084], [6.633, 6.569, 0.915], [3.992, 2.533, 5.483], [5.855, 7.15, 3.351], [4.46, 8.041, 1.375], [0.774, 0.744, 1.196], [8.958, 7.504, 9.288], [2.552, 7.802, 10.088], [3.872, 4.922, 0.917], [1.115, 6.858, 8.164], [0.846, 5.795, 0.05], [6.406, 3.144, 6.555], [6.856, 9.091, 1.829], [9.58, 10.562, 5.547], [0.01, 9.663, 3.148], [3.119, 0.973, 8.499], [5.656, 8.277, 5.827], [1.203, 6.569, 5.606], [7.527, 10.126, 7.428], [0.351, 5.555, 3.443], [2.994, 5.695, 3.711], [2.082, 9.145, 1.641], [7.919, 7.582, 4.86], [8.658, 5.424, 2.141], [9.932, 2.9, 0.944], [0.656, 1.804, 8.753], [3.401, 7.335, 6.811], [5.738, 7.232, 8.265], [1.36, 3.296, 2.246], [6.27, 2.799, 4.08], [4.302, 2.514, 2.419], [3.039, 5.45, 9.124], [10.095, 10.097, 8.96], [8.794, 0.455, 1.143]], "Sc": [[9.099, 6.01, 4.1], [6.88, 3.349, 8.834], [0.457, 0.129, 7.067], [9.792, 1.315, 10.129], [3.224, 4.11, 2.52], [7.323, 6.483, 9.147], [0.01, 4.819, 1.466], [7.379, 9.87, 5.56]], "Si": [[2.195, 2.296, 8.733], [0.3, 2.106, 2.028], [5.578, 2.189, 5.423], [3.246, 8.726, 0.593], [4.28, 10.582, 8.983], [7.274, 0.198, 8.844], [2.422, 2.724, 5.95], [5.95, 7.762, 1.858], [1.632, 5.466, 4.506], [3.748, 4.322, 10.035], [7.163, 4.602, 6.191], [1.769, 7.51, 6.826], [5.882, 2.554, 2.524], [6.345, 7.118, 4.879], [0.58, 9.712, 1.62], [9.296, 8.966, 9.821], [7.369, 5.078, 1.182], [7.533, 10.578, 1.987], [4.787, 8.022, 7.26], [1.843, 6.443, 9.547], [9.719, 0.179, 3.961]]}}, "structure_relaxed_by_dft": {"cubic_cell_side_angstrom": 10.59, "positions_angstrom": {"O": [[10.229, 1.643, 3.428], [10.208, 8.849, 0.617], [7.552, 5.027, 7.732], [8.101, 10.558, 3.596], [6.444, 1.212, 1.948], [1.563, 1.367, 5.977], [6.509, 3.921, 1.846], [2.433, 3.302, 7.504], [2.714, 3.084, 10.087], [1.312, 8.983, 6.694], [8.045, 1.599, 9.077], [4.361, 9.454, 7.829], [5.967, 0.702, 5.612], [7.726, 4.729, 10.267], [5.732, 0.645, 9.12], [3.808, 10.014, 10.421], [6.082, 5.699, 5.555], [8.439, 4.645, 5.24], [7.746, 9.584, 9.933], [5.165, 3.776, 9.316], [1.693, 3.899, 5.097], [6.641, 6.619, 0.928], [3.986, 2.554, 5.529], [5.805, 7.146, 3.356], [4.443, 8.037, 1.353], [0.762, 0.73, 1.193], [9.008, 7.466, 9.286], [2.537, 7.78, 10.085], [4.011, 4.954, 0.841], [1.136, 6.801, 8.147], [0.929, 5.717, 0.048], [6.416, 3.194, 6.572], [6.808, 9.144, 1.89], [9.582, 10.571, 5.556], [10.564, 9.661, 3.147], [3.144, 1.016, 8.489], [5.671, 8.31, 5.815], [1.204, 6.544, 5.564], [7.556, 10.067, 7.46], [0.341, 5.519, 3.428], [2.978, 5.613, 3.654], [2.062, 9.123, 1.658], [7.92, 7.571, 4.803], [8.655, 5.451, 2.136], [9.92, 2.882, 0.94], [0.675, 1.789, 8.805], [3.41, 7.293, 6.781], [5.758, 7.264, 8.246], [1.349, 3.307, 2.215], [6.272, 2.807, 4.114], [4.294, 2.538, 2.462], [3.118, 5.47, 9.07], [10.076, 10.09, 8.955], [8.782, 0.427, 1.14]], "Sc": [[9.115, 6.022, 4.097], [6.925, 3.37, 8.836], [0.49, 0.095, 7.052], [9.798, 1.295, 10.113], [3.218, 4.122, 2.373], [7.326, 6.525, 9.144], [10.587, 4.808, 1.446], [7.347, 9.93, 5.598]], "Si": [[2.202, 2.315, 8.758], [0.3, 2.099, 2.018], [5.567, 2.232, 5.459], [3.21, 8.722, 0.587], [4.252, 10.565, 8.974], [7.262, 0.14, 8.872], [2.408, 2.73, 5.98], [5.922, 7.789, 1.874], [1.641, 5.41, 4.481], [3.805, 4.33, 9.978], [7.154, 4.648, 6.2], [1.775, 7.459, 6.803], [5.867, 2.593, 2.559], [6.347, 7.143, 4.871], [0.562, 9.704, 1.628], [9.3, 8.943, 9.816], [7.344, 5.118, 1.205], [7.527, 0.026, 2.019], [4.776, 8.021, 7.238], [1.882, 6.406, 9.523], [9.711, 0.196, 3.968]]}}, "run_times": ["a learned potential's quench at 7 K/ps in LAMMPS, 4 melts to a run, 4 runs (401 atoms): 3,679 to 5,238 s each on 4 vCPUs (AMD EPYC).", "a learned potential's quench of 6 small cells in LAMMPS (80 atoms): 275 s on 4 vCPUs (AMD EPYC).", "r²SCAN relaxation, 6 runs (78 to 83 atoms): 38 to 68 s each on 16 vCPUs (AMD EPYC).", "r²SCAN single point, 6 runs (78 to 83 atoms): 6 to 8 s each on 16 vCPUs (AMD EPYC).", "HSE06 single point, 6 runs (78 to 83 atoms): 12 to 23 s each on 16 vCPUs (AMD EPYC, Intel Xeon)."]}